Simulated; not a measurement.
{"material": "Pbcn Rh₂S₃(100) on Imma Zn₂SnO₄(001) [spinel (100)]", "family": "junctions of semiconductors and insulators", "design": {"substrate": "Zn2SnO4", "film": "Rh2S3", "fit": 1}, "method": "One abrupt interface between two stoichiometric slabs in vacuum, at 0 K, with the film strained to the substrate. Indices are on the axes of each space group's standard setting. Each crystal was relaxed beforehand in r²SCAN+rVV10 in VASP. The learned potential PET-MAD ranked its faces and endings, and with D3 chose the arrangement, and but for magnetic metals and some other magnets set the film's thinning and inner displacements and each slab's far face, which DFT holds as they are. r²SCAN+rVV10 in our DFT code (PAW, 480 eV, dipole correction) relaxed up to 6 Å on each side of the interface, and the same atoms of each slab alone, for up to three pairs of endings. The values are those of the pair with the highest work of separation less the cost of its two cuts, which is the potential's less what the bare slabs gain in DFT. That pair's bare substrate is then looked up in a table, made once beforehand, of the slabs that this library's calculations relaxed for the same cut of that face. The lowest in the same cell and on the same k-mesh is taken, unless one on another mesh, or in a smaller cell that tiles this one, is clearly lower. Any with more paired anions is passed over. The table's slab is run as it stands, in this cell and on this k-mesh, and here it's 0.09 J/m² lower than the search's own. So the work of separation, the substrate's bare levels and the dipole are that slab's. The bare film is the search's own, and may not be its lowest. The field that carries the joined cell's band edges to the interface is still fitted with the search's own slab. Band edges are those of the unstrained bulk crystals in HSE06, plus any spin–orbit shift, lined up by the atoms' potentials in each slab's middle, and followed to the interface along any field there. The spin–orbit shifts of Zn₂SnO₄ and Rh₂S₃ are from r²SCAN in VASP.", "check_against_measurements": {"summary": "The valence offsets were compared with published measurements on 103 pairs, whatever face was measured, and the conduction offsets on 40, many of them derived from measured gaps. They were 0.91 and 0.93 eV off (root mean square). Half of the valence offsets were within 0.38 eV, but 19 missed by over 1 eV, and the worst by 3.9 eV. Sorted afterwards, those with a face that is said to be made neutral by a partly filled plane, or with a warning of a field, did no better than predicting no change, and those with a gap of over 6 eV were about 1.2 eV off. The work and the dipole are unchecked. About a fifth of the library was added after this comparison: most of its magnets, ordered alloys and semimetals, every crystal of over 24 atoms, and those with Pr, Nd or a noble gas.", "properties": {"valence offset": {"bar": "missed, with a mean error in a change of 0.92 eV, against a bar of 0.35 and 1.76 for predicting no change", "least_change_taken_as_resolved": "0.95 eV"}, "conduction offset": {"bar": "missed, with a mean error in a change of 0.70 eV, against a bar of 0.35 and 1.42 for predicting no change", "least_change_taken_as_resolved": "0.95 eV"}}}, "known_limit": "Our DFT code often warns that a k-mesh, which is shifted off Γ, lacks the crystal's symmetry. For 107 bulk crystals with that warning, the HSE06 gaps were within 0.1 eV of VASP's. Its effect on the slabs is untested.", "warnings": ["Zn₂SnO₄ is a small ordered cell, which stands for a crystal whose mixed atoms are usually disordered. Its gap and band edges may differ from a random one's by a few tenths of an eV.", "Nothing tests how far the two crystals would react in time, or whether this interface could be grown. Other faces, endings or oxygen contents can give very different values."], "caution": "Some of these results are doubtful; see the notes after them.", "substrate": {"formula": "Zn2SnO4", "space_group": "Imma", "lattice_lengths_A": [5.984, 6.236, 8.66], "face": "(001)", "cells_in_the_ending": 1, "outer_planes_before_relaxing": "Zn, Zn₂O₄ at 0.9 Å, Zn at 1.9 Å", "on_the_relaxed_bare_face": "each element's outermost atom lies at a depth of 0.0 Å for O, 0.3 Å for Zn and 2.9 Å for Sn", "hse06_gap_eV": 2.82, "r2scan_rvv10_gap_without_spin_orbit_coupling_eV": 1.53, "spin_orbit_coupling_included": true, "bare_ionisation_energy_eV": 6.52, "bare_electron_affinity_eV": 3.7}, "film": {"formula": "Rh2S3", "space_group": "Pbcn", "lattice_lengths_A": [8.486, 5.989, 6.145], "face": "(100)", "cells_in_the_ending": 1, "outer_planes_before_relaxing": "S₂, Rh₂ at 0.4 Å, S₂ at 1.3 Å, Rh₂ at 2.2 Å", "on_the_relaxed_bare_face": "each element's outermost atom lies at a depth of 0.0 Å for S and 0.5 Å for Rh", "note": "The lattice lengths are the unstrained crystal's, and the bare levels the strained film's.", "hse06_gap_eV": 1.14, "r2scan_rvv10_gap_without_spin_orbit_coupling_eV": 0.46, "spin_orbit_coupling_included": true, "bare_ionisation_energy_eV": 5.69, "bare_electron_affinity_eV": 4.55}, "fit": "1 cell of Rh₂S₃(100) on 1 of Zn₂SnO₄(001), with [010] along [100], in 37.3 Å² and 144 atoms; the film is strained by +1.5% and −0.1% in the plane and −0.2% along its normal", "values": {"valence_offset_eV": 1.3, "conduction_offset_eV": -0.38, "work_of_separation_J_per_m2": 1.09, "shortest_distance_across_A": 2.21, "interface_dipole_eV": 0.47, "alignment": "straddling (type I), with the lower conduction edge in Rh₂S₃ and the higher valence edge in Rh₂S₃"}, "standard_errors": {}, "definitions": {"valence_offset_eV": "The film's valence edge less the substrate's.", "conduction_offset_eV": "The film's conduction edge less the substrate's.", "work_of_separation_J_per_m2": "The energy to part the interface into two relaxed slabs, with the film still strained.", "shortest_distance_across_A": "The shortest distance between an atom of the substrate and one of the film.", "interface_dipole_eV": "How far joining raises the film's levels against the substrate's, from where a common vacuum level puts them."}, "search": ["the learned potential PET-MAD, with D3's dispersion, relaxed 32 placings of 2 pairs of endings, and has a work of separation of 1.10 J/m² for this one, against its own bare slabs", "Zn₂SnO₄ ends, before relaxing and in one cell of its face, in Zn, Zn₂O₄ at 0.9 Å, Zn at 1.9 Å", "Rh₂S₃ ends, before relaxing and in one cell of its face, in S₂, Rh₂ at 0.4 Å, S₂ at 1.3 Å, Rh₂ at 2.2 Å", "Zn₂SnO₄'s indices are on its ordered cell's axes, and its (001) is the (100) face of its parent spinel"], "other_endings": ["with Zn₂SnO₄ ending in Sn₂O₄, Zn at 1.2 Å, Zn₂O₄ at 2.2 Å, the search's own cells rank 0.35 J/m² behind in the same DFT, and that pair was taken no further"], "bonding": "shortest distance across 2.21 Å (Rh–O, the film's atom first); contacts within 1.17 times their covalent radii and 0.7 Å of both atoms' shortest: Rh–O 2.7 per nm² at 2.21 Å, S–Zn 5.4 per nm² at 2.32–2.48 Å", "structure": {"cell_A": [[5.984, 0.0, 0.0], [0.0, 6.236, 0.0], [0.0, 0.0, 64.0]], "symbols": "O O Sn Sn O O Zn O O Zn Zn O O Zn O O Sn Sn O O Zn O O Zn Zn O O Zn O O Sn Sn O O Zn O O Zn Zn O O Zn O O Sn Sn O O Zn O O Zn Zn O O Zn O O Sn Sn O O Zn O O Zn Zn O O Zn O O Sn Sn O O Zn O O Zn Zn O O Zn S S Rh Rh S S Rh Rh S S S S Rh Rh S S Rh Rh S S S S Rh Rh S S Rh Rh S S S S Rh Rh S S Rh Rh S S S S Rh Rh S S Rh Rh S S S S Rh Rh S S Rh Rh S S", "substrate_atoms": 84, "positions_from_the_learned_potential_A": [[4.64, 4.68, 7.05], [1.34, 4.68, 7.05], [5.98, 6.23, 7.26], [5.98, 3.12, 7.26], [1.32, 1.56, 7.11], [4.66, 1.56, 7.11], [2.99, 4.67, 8.23], [5.98, 0.1, 9.26], [5.98, 3.01, 9.27], [1.52, 1.56, 9.26], [4.45, 1.56, 9.25], [2.99, 3.03, 9.38], [2.99, 0.08, 9.38], [5.98, 4.68, 10.29], [1.6, 1.56, 11.43], [4.38, 1.56, 11.43], [2.99, 3.12, 11.43], [2.99, 6.24, 11.43], [4.38, 4.68, 11.47], [1.6, 4.68, 11.47], [0.0, 1.56, 12.65], [2.99, 3.22, 13.47], [2.99, 6.13, 13.47], [4.49, 4.68, 13.6], [1.5, 4.68, 13.6], [0.0, 6.13, 13.72], [0.0, 3.22, 13.72], [2.99, 1.56, 14.54], [4.59, 4.68, 15.76], [1.4, 4.68, 15.76], [0.0, 0.0, 15.76], [0.0, 3.12, 15.76], [1.4, 1.56, 15.77], [4.59, 1.56, 15.77], [2.99, 4.68, 16.98], [0.0, 0.11, 17.8], [0.0, 3.01, 17.8], [1.5, 1.56, 17.93], [4.49, 1.56, 17.93], [2.99, 3.01, 18.05], [2.99, 0.11, 18.05], [0.0, 4.68, 18.87], [1.59, 1.56, 20.09], [4.39, 1.56, 20.09], [2.99, 3.12, 20.09], [2.99, 0.0, 20.09], [4.39, 4.68, 20.1], [1.59, 4.68, 20.1], [0.0, 1.56, 21.31], [2.99, 3.22, 22.13], [2.99, 6.13, 22.13], [4.49, 4.68, 22.26], [1.5, 4.68, 22.26], [0.0, 6.13, 22.38], [0.0, 3.22, 22.38], [2.99, 1.56, 23.2], [4.59, 4.68, 24.42], [1.4, 4.68, 24.42], [0.0, 0.0, 24.42], [0.0, 3.12, 24.42], [1.4, 1.56, 24.43], [4.59, 1.56, 24.43], [2.99, 4.68, 25.64], [0.0, 0.11, 26.46], [0.0, 3.01, 26.46], [1.49, 1.53, 26.59], [4.49, 1.57, 26.59], [2.97, 2.99, 26.67], [3.01, 0.11, 26.71], [0.02, 4.68, 27.51], [1.6, 1.54, 28.79], [4.38, 1.59, 28.76], [2.94, 3.14, 28.7], [3.05, 6.23, 28.74], [4.4, 4.62, 28.71], [1.62, 4.71, 28.69], [0.03, 1.34, 30.05], [2.9, 3.41, 30.74], [3.16, 6.18, 30.79], [4.69, 4.47, 30.86], [1.62, 4.9, 30.99], [0.01, 5.83, 30.85], [5.37, 2.54, 31.51], [3.58, 1.71, 31.56], [5.14, 1.41, 56.95], [3.87, 4.53, 56.95], [5.89, 5.49, 56.44], [3.12, 2.37, 56.44], [1.84, 0.58, 55.73], [1.18, 3.69, 55.73], [3.01, 5.02, 54.76], [0.01, 1.9, 54.76], [3.88, 2.78, 54.34], [5.13, 5.9, 54.34], [2.17, 5.88, 52.73], [0.86, 2.76, 52.73], [2.99, 1.88, 52.36], [0.03, 5.0, 52.36], [4.22, 3.64, 51.45], [4.79, 0.52, 51.45], [0.03, 2.26, 50.55], [3.0, 5.38, 50.55], [0.86, 4.52, 50.17], [2.17, 1.4, 50.17], [5.16, 1.4, 48.5], [3.86, 4.52, 48.5], [0.01, 5.38, 48.13], [3.02, 2.26, 48.12], [1.8, 0.52, 47.22], [1.23, 3.64, 47.22], [3.02, 5.01, 46.32], [0.01, 1.89, 46.32], [3.85, 2.75, 45.94], [5.16, 5.87, 45.94], [2.17, 5.87, 44.27], [0.86, 2.75, 44.27], [3.0, 1.9, 43.89], [0.02, 5.01, 43.89], [4.22, 3.64, 42.99], [4.79, 0.52, 42.99], [0.03, 2.26, 42.08], [3.0, 5.38, 42.08], [0.86, 4.52, 41.71], [2.17, 1.4, 41.71], [5.16, 1.4, 40.04], [3.86, 4.52, 40.04], [0.01, 5.38, 39.66], [3.02, 2.26, 39.66], [1.8, 0.52, 38.76], [1.23, 3.64, 38.76], [3.03, 5.0, 37.86], [0.0, 1.89, 37.85], [3.85, 2.76, 37.48], [5.16, 5.88, 37.48], [2.16, 5.9, 35.88], [0.84, 2.75, 35.8], [3.01, 1.9, 35.45], [0.04, 5.03, 35.46], [4.2, 3.69, 34.51], [4.82, 0.57, 34.48], [0.05, 2.38, 33.61], [2.96, 5.46, 33.78], [0.92, 4.52, 33.33], [2.13, 1.39, 33.32]], "relaxed_positions_A": [[4.64, 4.68, 7.05], [1.34, 4.68, 7.05], [5.98, 6.23, 7.26], [5.98, 3.12, 7.26], [1.32, 1.56, 7.11], [4.66, 1.56, 7.11], [2.99, 4.67, 8.23], [5.98, 0.1, 9.26], [5.98, 3.01, 9.27], [1.52, 1.56, 9.26], [4.45, 1.56, 9.25], [2.99, 3.03, 9.38], [2.99, 0.08, 9.38], [5.98, 4.68, 10.29], [1.6, 1.56, 11.43], [4.38, 1.56, 11.43], [2.99, 3.12, 11.43], [2.99, 6.24, 11.43], [4.38, 4.68, 11.47], [1.6, 4.68, 11.47], [0.0, 1.56, 12.65], [2.99, 3.22, 13.47], [2.99, 6.13, 13.47], [4.49, 4.68, 13.6], [1.5, 4.68, 13.6], [0.0, 6.13, 13.72], [0.0, 3.22, 13.72], [2.99, 1.56, 14.54], [4.59, 4.68, 15.76], [1.4, 4.68, 15.76], [0.0, 0.0, 15.76], [0.0, 3.12, 15.76], [1.4, 1.56, 15.77], [4.59, 1.56, 15.77], [2.99, 4.68, 16.98], [0.0, 0.11, 17.8], [0.0, 3.01, 17.8], [1.5, 1.56, 17.93], [4.49, 1.56, 17.93], [2.99, 3.01, 18.05], [2.99, 0.11, 18.05], [0.0, 4.68, 18.87], [1.59, 1.56, 20.09], [4.39, 1.56, 20.09], [2.99, 3.12, 20.09], [2.99, 0.0, 20.09], [4.39, 4.68, 20.1], [1.59, 4.68, 20.1], [0.0, 1.56, 21.31], [2.99, 3.22, 22.13], [2.99, 6.13, 22.13], [4.49, 4.68, 22.26], [1.5, 4.68, 22.26], [0.0, 6.13, 22.38], [0.0, 3.22, 22.38], [2.99, 1.56, 23.2], [4.59, 4.68, 24.42], [1.4, 4.68, 24.42], [0.0, 0.0, 24.42], [0.0, 3.12, 24.42], [1.4, 1.56, 24.43], [4.59, 1.56, 24.43], [2.99, 4.68, 25.64], [0.0, 0.11, 26.46], [0.0, 3.01, 26.45], [1.5, 1.54, 26.59], [4.49, 1.58, 26.58], [2.97, 2.99, 26.68], [3.02, 0.11, 26.71], [0.01, 4.68, 27.52], [1.61, 1.54, 28.79], [4.38, 1.6, 28.77], [2.95, 3.14, 28.71], [3.06, 6.23, 28.75], [4.4, 4.62, 28.71], [1.62, 4.71, 28.7], [0.04, 1.34, 30.04], [2.9, 3.4, 30.75], [3.14, 6.17, 30.8], [4.68, 4.47, 30.88], [1.59, 4.87, 30.96], [-0.0, 5.84, 30.84], [5.37, 2.54, 31.52], [3.59, 1.71, 31.56], [5.12, 1.4, 56.95], [3.86, 4.52, 56.95], [5.88, 5.48, 56.44], [3.1, 2.36, 56.44], [1.83, 0.57, 55.73], [1.17, 3.68, 55.73], [3.0, 5.0, 54.76], [0.0, 1.89, 54.76], [3.87, 2.77, 54.34], [5.12, 5.89, 54.34], [2.16, 5.86, 52.73], [0.85, 2.75, 52.73], [2.98, 1.87, 52.35], [0.02, 4.99, 52.36], [4.21, 3.63, 51.45], [4.78, 0.51, 51.45], [0.02, 2.25, 50.55], [2.99, 5.37, 50.55], [0.85, 4.51, 50.17], [2.16, 1.39, 50.17], [5.15, 1.39, 48.5], [3.85, 4.51, 48.5], [0.0, 5.37, 48.12], [3.01, 2.25, 48.12], [1.79, 0.51, 47.22], [1.22, 3.62, 47.22], [3.01, 5.0, 46.32], [-0.0, 1.88, 46.32], [3.84, 2.74, 45.94], [5.15, 5.86, 45.94], [2.16, 5.86, 44.26], [0.84, 2.74, 44.27], [2.99, 1.88, 43.89], [0.01, 5.0, 43.89], [4.21, 3.63, 42.98], [4.78, 0.51, 42.99], [0.02, 2.25, 42.08], [2.99, 5.37, 42.08], [0.85, 4.51, 41.71], [2.16, 1.39, 41.71], [5.15, 1.39, 40.03], [3.85, 4.51, 40.03], [0.0, 5.37, 39.66], [3.01, 2.25, 39.66], [1.79, 0.51, 38.75], [1.22, 3.62, 38.76], [3.02, 4.98, 37.85], [-0.01, 1.87, 37.86], [3.85, 2.75, 37.48], [5.15, 5.87, 37.47], [2.16, 5.88, 35.86], [0.84, 2.74, 35.81], [3.0, 1.88, 35.45], [0.02, 5.01, 35.46], [4.19, 3.68, 34.5], [4.81, 0.56, 34.46], [0.04, 2.4, 33.62], [2.94, 5.47, 33.76], [0.89, 4.5, 33.3], [2.11, 1.38, 33.32]], "largest_force_eV_per_A": 0.019}, "notes_on_the_results": {"warnings": ["Alone, the slab of Zn₂SnO₄ has rearranged, moving an atom of Zn by 2.3 Å. Its bare levels are that slab's, and the work is measured against it.", "The method joins the film to the table's slab again only where under 0.5 J/m² of work is left, so this joined cell is the search's own, and may not be the lowest. A lower one would have a higher work, and could have another line-up and dipole.", "The comparison with measurements had each search's own bare slabs and joined cell, so it doesn't test a work that is found this way."]}, "run_times": ["structure search with the learned potential PET-MAD and D3 (144 atoms): 324 s on 16 vCPUs (AMD EPYC).", "r²SCAN+rVV10 potentials and edges of a bulk crystal in our DFT code, 2 runs (14 to 20 atoms): 7 to 10 s each on 16 vCPUs (AMD EPYC).", "HSE06 band edges of a bulk crystal in our DFT code (14 atoms): 15 s on 16 vCPUs (AMD EPYC).", "HSE06 band edges of a bulk crystal in our DFT code (20 atoms): 10 s on 60 vCPUs (AMD EPYC).", "r²SCAN+rVV10 relaxation of a slab in our DFT code, 5 runs (60 to 144 atoms): 151 to 1,165 s each on 16 vCPUs (Intel Xeon).", "r²SCAN+rVV10 single point of a slab in our DFT code, 5 runs (60 to 144 atoms): 43 to 546 s each on 16 vCPUs (Intel Xeon).", "r²SCAN+rVV10 single point of the table's slab in our DFT code (84 atoms): 36 s on 16 vCPUs (AMD EPYC).", "HSE06 band edges of Zn₂SnO₄, at listed points and over the zone, in our DFT code (14 atoms): 13 s on 16 vCPUs (Intel Xeon).", "HSE06 band edges of Rh₂S₃, at listed points and over the zone, in our DFT code (20 atoms): 23 s on 16 vCPUs (AMD EPYC)."]}